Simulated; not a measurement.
{"formula": "SnTc2F8", "space_group": "C2/m", "property": "a calculation that gave no result", "of": {"calculation": "magnetocrystalline anisotropy", "settings": {"functional": "r2SCAN", "self-consistent": false}}, "method": {"name": "magnetocrystalline anisotropy, for the crystal as relaxed in r²SCAN+rVV10", "program": "dft"}, "notes": ["The remaining notes are on the crystal's structure and ground state.", "Without a U, the gap in r²SCAN+rVV10 of a compound with moments on an open d shell can be several times too narrow.", "r²SCAN+rVV10 can choose the wrong magnetic order, or give one to a crystal that really has none."], "structure": {"cell": {"a": 8.166, "b": 7.921, "c": 5.301, "beta": 112.98}, "sites": [["Sn", "2a", 0, 0, 0], ["Tc", "4i", 0.4365, 0, 0.7815], ["F", "4i", 0.1913, 0, 0.7359], ["F", "4i", 0.3434, 0, 0.2933], ["F", "8j", 0.0764, 0.2585, 0.2722]], "relaxed_in": "r²SCAN+rVV10", "starting_structure": "a guess, made by putting other elements into another crystal's structure, and relaxing or resizing it with learned potentials"}, "ground_state": {"method": "r²SCAN+rVV10", "program": "dft", "energy_above_hull_meV_per_atom": 6, "magnetic_order": "antiferromagnetic"}, "notes_on_the_results": {"notes": ["The anisotropy is not settled, since second variation couldn't be solved, and self-consistent runs alone aren't made for an order of so low a symmetry. The finest k-mesh has 45 points, with a smearing of 0.05 eV."]}, "run_times": {"this_calculation": ["r²SCAN single point with force-theorem magnetic anisotropy, stopped by an error (22 atoms, 45 k-points, spin-polarised): 22 s on 16 vCPUs (AMD EPYC).", "r²SCAN single point (22 atoms, 45 k-points, spin-polarised): 50 s on 16 vCPUs (Intel Xeon).", "pymatgen, Ewald sums of magnetic dipoles: 1 s on 4 vCPUs (AMD EPYC).", "Together these used 19 vCPU-minutes."]}}